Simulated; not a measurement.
{"formula": "Ni8In2Sb", "space_group": "C2/m", "property": "orbital make-up of the electronic states", "method": {"name": "r²SCAN, with Löwdin's projections of the states", "program": "our DFT code", "known_error": "In our tests on 61 crystals, our DFT code and VASP agreed within 0.05 eV on a centre and 1 point on a share nine times in ten, but another choice of orbitals often changes a share by 10 to 60% of itself, and typically moves a centre by 0.1 eV, or by 0.3 for an early metal's d and 0.7 for a metal's p."}, "notes": ["Our DFT code projects the states on free atoms' orbitals, made orthogonal by Löwdin's method, and our own script averages over energy, so counts and shares are approximate.", "A shell's centre is the mean energy of the middle 80% of its filled states, over all its element's atoms, and its marks are the means around their 10% and 90% points. Its count includes its share of the bonds, so a formally empty shell has one too.", "Energies are from the Fermi level, and states are counted down to −12 eV, or −17 for In 5s, In 5p, Sb 5s and Sb 5p. A shell may have gaps between its marks, so its centre is a mean and needn't be a level. Weight in a distant band can pull a mark far out, and the centre too.", "Densities of states are of both spins, and are converged to about 5%, except beside narrow peaks and in dips. Those at the Fermi level are averaged over about 0.1 eV, so beside a steep edge they take in its tail.", "The rest of the states lies in shells that aren't named, such as most elements' outer s, or in no orbital, as between the atoms. Most metals' empty p shells aren't projected on, so their neighbours' counts and shares take in part of that weight.", "These states are calculated without spin–orbit coupling, which would split In 5p and Sb 5p."], "caution": "The crystal's structure or ground state is in some doubt; see the notes after the results.", "values": {"filled_shells": {"Ni 3d": {"electrons_per_atom": 8.9, "centre_eV": -1.72, "lower_mark_eV": -3.3, "upper_mark_eV": -0.5}, "In 5s": {"electrons_per_atom": 1.2, "centre_eV": -6.87, "lower_mark_eV": -9.4, "upper_mark_eV": -3.2}, "In 5p": {"electrons_per_atom": 2.5, "centre_eV": -4.05, "lower_mark_eV": -7.8, "upper_mark_eV": -1.4}, "Sb 5s": {"electrons_per_atom": 1.6, "centre_eV": -11.02, "lower_mark_eV": -12.2, "upper_mark_eV": -5.5}, "Sb 5p": {"electrons_per_atom": 3.6, "centre_eV": -5.18, "lower_mark_eV": -7.2, "upper_mark_eV": -2.3}}, "states_at_the_fermi_level_per_eV_per_atom": 0.82, "mean_states_per_eV_per_atom_in_ranges_from_the_fermi_level": {"−1.5 to 0 eV": 2.05, "−0.3 to 0 eV": 1.06, "0 to 0.3 eV": 0.68, "0 to 1.5 eV": 0.43}, "shares_at_the_fermi_level_percent": {"Ni 3d": 81, "In 5p": 6, "Sb 5p": 4, "In 5s": 1, "Sb 5s": 1, "the rest": 7}, "states_at_the_fermi_level_per_eV_per_atom_of_its_element": {"Ni 3d": 0.91, "In 5s": 0.062, "In 5p": 0.28, "Sb 5s": 0.087, "Sb 5p": 0.33}}, "structure": {"cell": {"a": 13.227, "b": 3.822, "c": 5.852, "beta": 106.71}, "sites": [["Ni", "4i", 0.0841, 0, 0.455], ["Ni", "4i", 0.1747, 0, 0.9084], ["Ni", "4i", 0.3605, 0, 0.8268], ["Ni", "4i", 0.4657, 0, 0.2828], ["In", "4i", 0.2831, 0, 0.3463], ["Sb", "2a", 0, 0, 0]], "relaxed_in": "r²SCAN", "starting_structure": "a guess, made by putting other elements into a known structure and scaling its cell"}, "ground_state": {"method": "r²SCAN", "program": "our DFT code", "energy_above_hull_meV_per_atom": 103, "magnetic_order": "none"}, "notes_on_the_results": {"notes": ["Within 1.5 eV of the Fermi level the density of states, per eV and atom and averaged over about 0.1 eV, is highest (2.96) at −1.00 eV. Within 1.5 eV of the Fermi level it is lowest (0.28) at the upper end of that range.", "The remaining notes are on the crystal's structure and ground state.", "The crystal's relaxation moved far from the starting structure."]}, "run_times": {"this_property": ["Our DFT code, r²SCAN single point with density of states (11 atoms, 700 k-points, 3,888-point k-mesh for the density of states): 1.8 min on 16 vCPUs (AMD EPYC)."]}}